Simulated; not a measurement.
{"series": "Thermal ALD on Rh(111) with Zn(C2H5)2", "what_changes": "the metal's precursor", "about": "These values are gathered from the members' own records, and the series may have further members that aren't given here. A pair of members is compared in the methods that have both. The methods disagree on it if two put it in opposite orders, each by more than any stated margin, and it's otherwise too close to tell if one is within that margin. Signs are counted likewise. A percentage is null where the mean size is within the margin. Agreement between methods doesn't show that they're right.", "quantities": [{"quantity": "the lowest temperature at which the precursor by itself goes on depositing its metal, or a carbide, nitride, oxide or phosphide of it, in K", "methods_and_checks": ["Our own mean-field simulations of thermal ALD on one face of the film, every 25 °C from 50 to 650 °C, with rate constants from plane-wave DFT: rev-vdW-DF2's structures and vibrations, and each functional's single points. Doses are 10 Pa of the precursor for 2 s and 100 Pa of each co-reactant for 10 s. optB88-vdW is close kin to rev-vdW-DF2, and RPBE has no dispersion, which can give a molecule a false barrier to landing. The model has only the film's own surface and buries free carbon only where a quantity says so, so it can miss the decomposition that ends a real window. It assumes that by-products never return, so that an uphill cycle can run, that a dose of Si or B limits itself, and that just one layer of a compound film can react in a cycle, and mixes freely. It also assumes that H and a co-reactant's own species don't crowd the precursor's, though in DFT's layers they do. Many windows rest on that, so a note gives rev-vdW-DF2's value with shared crowding where it differs. Each cycle has its own list of steps, whose choice can change a carbon-bearing precursor's growth hundreds of times, and decide whether there is any. A full layer can jam, since a step's products need their whole size in it, which can give a false lack of growth. Growth can be very sensitive to those sizes: making one residue 7% smaller cut one cycle's a hundredfold, and giving fragments that differ only in H their own sizes, in place of one, moved some onsets by over 200 K, in several functionals alike. Growth counts as the film's where it's near its composition, the precursor doesn't go on depositing with its residues, and no one foreign solid stays favoured, with over one atom a nm² of its foreign elements on the face, through all the doses (in unlimited growth, the precursor's) of the last cycle, or of most of the last ones where they swing. One usually is after some dose, so a real film may be impure. Growth doesn't count as self-limited where a longer dose of the precursor, or of a co-reactant with Al or Zn, was found to raise the deposit steeply, to several layers. All four functionals put every checked deposition from a halide, a carbonyl or RuO4 too far uphill, by about half of its enthalpy's mean size, so a lack of growth, or etching, may be false even where they agree. This model missed our pass mark against published processes (70% of each outcome right, and temperatures within 50 K, better than guessing their median and 75% in order). So did an earlier version, whose cases guided its changes. It ran at its own doses, on flat faces, and is fitted to no case, but wasn't built blind to any. Growth counted, self-limited or not, at any temperature that the paper tried, unless one foreign solid stayed favoured. The figures are rev-vdW-DF2's. Its new cases are too few for a pass. Of 6 processes that grew the metal, it grew it in 3, but all of those are just old cases with one more dose. In 6 that grew an oxide or a nitride, it grew no metal, but nothing else either. For 7 precursors, its temperatures of decomposition were a mean 219 K from the published ones (42% of the absolute temperature; +162 K with its sign), or 120 K (23%; +40 K) if their carbon can become graphite, against 85 K for guessing their median. Many of the published ones are only upper bounds, and one is disputed. On the old cases, which are no test of the changes, it grew the metal in 19 of the 24 that did (RPBE in 4, and rev-vdW-DF2 in 2 if every adsorbate crowds every other), and wrongly in 3 of the 11 that didn't. It was off by 78 K (16%; +58 K) in 18 lowest reported temperatures of growth, against 47 K for guessing, and by 267 K (50%; +255 K) in 8 of decomposition, or 126 K (24%; +37 K) with graphite, against 86 K. Temperatures outside 50 to 650 °C count as those ends, and without graphite 9 of the 15 precursors didn't decompose below 650 °C. Most of the processes that grew the metal burn the ligands of Ru, Rh or Ir, and none confirms the model's growth from a chloride, or of a silicide or an aluminide. The model also missed our pass mark on published processes for Co, Cu, Ni, Pt, W and four nitrides, with no silicide or aluminide among them. They were listed beforehand, but the model was then changed after runs on closely related cycles, and a few weren't calculated. In rev-vdW-DF2 it grew the metal in 13 of 15 that did (7 if every adsorbate crowds every other, and 4 in RPBE), though two of those were only a Cu precursor's own decomposition. The count stayed at 13 until more of nitrogen's steps were added, which made it 14, but that came after these results had been seen, so the gain is no test. It grew the metal in just 2 of 12 more that had been set aside as poorer tests. It grew a conducting nitride in 2 of 10 that did, and only from 450 °C. Of 28 that gave an oxide, another nitride or nothing, it wrongly grew the conductor in 11 (4 with that crowding), and nothing in 14. With O₂ or O₃ as the only co-reactant, all 12 processes of Co, Cu, Ni and W really gave oxides, but it gave the metal in 7. It was off by a mean 122 K (23% of the absolute temperature; +89 K with its sign) in 11 lowest reported temperatures of growth, most of all on the nitrides, against 79 K for guessing their median. In 11 temperatures of decomposition, many only bounds and none on Cu or Ni, it was off by 264 K (51%; +264 K), or 135 K (26%; +84 K) with graphite, against 66 K. Those figures count as 650 °C the 2 that didn't grow below that, and the 7 that didn't decompose (1 with graphite)."], "members": [{"member": "Rh(C2H4)2(acac)", "note": "No temperature can be given in rev-vdW-DF2, r²SCAN+rVV10, optB88-vdW and RPBE. The precursor's carbon has no sink in the model's main runs, so any that stays shuts the face, and limits the growth by assumption. A lack of deposition by the precursor alone, or a window's upper end, is therefore no sign that it's stable. In the other limit, if its carbon can also become graphite with no barrier, which may be too easy, the precursor alone first goes on depositing at 150 °C in rev-vdW-DF2. Only bare C atoms and chains become graphite, so any other fragments can jam the face, and delay that by over 100 K. Near or below the simulated amounts of CHC*, DFT's layers rebuild the face or react, so their saturation is unsure, and a real face may go on reacting."}, {"member": "Rh(Me-amd)(CO)2", "note": "The precursor's carbon has no sink in the model's main runs, so any that stays shuts the face, and limits the growth by assumption. A lack of deposition by the precursor alone, or a window's upper end, is therefore no sign that it's stable. In the other limit, if its carbon can also become graphite with no barrier, which may be too easy, the precursor alone first goes on depositing at 275 °C in rev-vdW-DF2. Only bare C atoms and chains become graphite, so any other fragments can jam the face, and delay that by over 100 K.", "rev-vdW-DF2": 548.0, "r²SCAN+rVV10": 573.0, "optB88-vdW": 548.0, "RPBE": 373.0}, {"member": "Rh(acac)(CO)2", "note": "No temperature can be given in RPBE. The precursor's carbon has no sink in the model's main runs, so any that stays shuts the face, and limits the growth by assumption. A lack of deposition by the precursor alone, or a window's upper end, is therefore no sign that it's stable. In the other limit, if its carbon can also become graphite with no barrier, which may be too easy, the precursor alone first goes on depositing at 150 °C in rev-vdW-DF2. Only bare C atoms and chains become graphite, so any other fragments can jam the face, and delay that by over 100 K. Near or below the simulated amounts of CHC*, DFT's layers rebuild the face or react, so their saturation is unsure, and a real face may go on reacting.", "rev-vdW-DF2": 523.0, "r²SCAN+rVV10": 548.0, "optB88-vdW": 473.0}, {"member": "Rh(acac)(cod)", "note": "No temperature can be given in rev-vdW-DF2, r²SCAN+rVV10, optB88-vdW and RPBE. The precursor's carbon has no sink in the model's main runs, so any that stays shuts the face, and limits the growth by assumption. A lack of deposition by the precursor alone, or a window's upper end, is therefore no sign that it's stable. In the other limit, if its carbon can also become graphite with no barrier, which may be too easy, the precursor alone first goes on depositing at 375 °C in rev-vdW-DF2. Only bare C atoms and chains become graphite, so any other fragments can jam the face, and delay that by over 100 K."}, {"member": "Rh(acac)3", "note": "No temperature can be given in rev-vdW-DF2, r²SCAN+rVV10, optB88-vdW and RPBE. The precursor's carbon has no sink in the model's main runs, so any that stays shuts the face, and limits the growth by assumption. A lack of deposition by the precursor alone, or a window's upper end, is therefore no sign that it's stable. In the other limit, if its carbon can also become graphite with no barrier, which may be too easy, the precursor alone first goes on depositing at 225 °C in rev-vdW-DF2. Only bare C atoms and chains become graphite, so any other fragments can jam the face, and delay that by over 100 K. Near or below the simulated amounts of CHC*, DFT's layers rebuild the face or react, so their saturation is unsure, and a real face may go on reacting."}, {"member": "Rh(hfac)(CO)2", "note": "No temperature can be given in rev-vdW-DF2, r²SCAN+rVV10, optB88-vdW and RPBE. The precursor's carbon has no sink in the model's main runs, so any that stays shuts the face, and limits the growth by assumption. A lack of deposition by the precursor alone, or a window's upper end, is therefore no sign that it's stable. In the other limit, if its carbon can also become graphite with no barrier, which may be too easy, the precursor alone still stops up to 650 °C in rev-vdW-DF2. Other residues, or fragments that don't reach bare C, can still shut the face, so that is no sign of stability either. Near or below the simulated amounts of CHC*, DFT's layers rebuild the face or react, so their saturation is unsure, and a real face may go on reacting."}, {"member": "RhCl3", "note": "In rev-vdW-DF2, if it is as volatile as RhI3, RhCl3's dose is over 10,000 times its vapour pressure at 50 to 575 °C, so it would probably just condense there. The model doesn't let it, so any growth there may be false.", "rev-vdW-DF2": 523.0, "r²SCAN+rVV10": 573.0, "optB88-vdW": 523.0, "RPBE": 423.0}, {"member": "RhF6", "note": "None up to 923 K in rev-vdW-DF2, r²SCAN+rVV10, optB88-vdW and RPBE. RhF4 or RhF5 leaves as fast as its vapour pressure in the model allows at 100 °C in rev-vdW-DF2; 150 °C in r²SCAN+rVV10; 150 °C in optB88-vdW. That rate is an upper bound, and the pressure can be several powers of ten off, so any etching, onset or end of growth there is unsure."}, {"member": "[RhCl(CO)2]2", "note": "The precursor's carbon has no sink in the model's main runs, so any that stays shuts the face, and limits the growth by assumption. A lack of deposition by the precursor alone, or a window's upper end, is therefore no sign that it's stable. In the other limit, if its carbon can also become graphite with no barrier, which may be too easy, the precursor alone first goes on depositing at 250 °C in rev-vdW-DF2. Only bare C atoms and chains become graphite, so any other fragments can jam the face, and delay that by over 100 K. RhCl3 (which is assumed to be as volatile as RhI3) leaves as fast as its vapour pressure in the model allows at 475 to 650 °C in rev-vdW-DF2; 550 to 650 °C in r²SCAN+rVV10; 525 to 650 °C in optB88-vdW. That rate is an upper bound, and the pressure can be several powers of ten off, so any etching, onset or end of growth there is unsure.", "rev-vdW-DF2": 523.0, "r²SCAN+rVV10": 573.0, "optB88-vdW": 523.0, "RPBE": 423.0}, {"member": "[RhCl(PF3)2]2", "note": "RhCl3 (which is assumed to be as volatile as RhI3) leaves as fast as its vapour pressure in the model allows at 550 to 625 °C in r²SCAN+rVV10; 525 °C in optB88-vdW. That rate is an upper bound, and the pressure can be several powers of ten off, so any etching, onset or end of growth there is unsure.", "rev-vdW-DF2": 648.0, "r²SCAN+rVV10": 698.0, "optB88-vdW": 623.0, "RPBE": 548.0}], "agreement": {"margin": 25.0, "all methods but RPBE": {"on_each_member's_sign": {"agree": 5, "disagree": 0}, "on_each_pair's_order": {"agree": 4, "disagree": 0, "too_close_to_tell": 6}}, "all methods": {"on_each_member's_sign": {"agree": 5, "disagree": 0}, "on_each_pair's_order": {"agree": 4, "disagree": 0, "too_close_to_tell": 6}}, "r²SCAN+rVV10 against rev-vdW-DF2": {"on_each_member's_sign": {"agree": 5, "disagree": 0}, "on_each_pair's_order": {"agree": 4, "disagree": 0, "too_close_to_tell": 6}, "mean_difference": 40.0, "mean_absolute_difference_as_percent_of_the_mean_size": 7.2, "mean_absolute_difference_in_changes_between_members_as_percent_of_their_mean_size": 27.3}, "optB88-vdW against rev-vdW-DF2": {"on_each_member's_sign": {"agree": 5, "disagree": 0}, "on_each_pair's_order": {"agree": 4, "disagree": 0, "too_close_to_tell": 6}, "mean_difference": -15.0, "mean_absolute_difference_as_percent_of_the_mean_size": 2.7, "mean_absolute_difference_in_changes_between_members_as_percent_of_their_mean_size": 45.5}, "RPBE against rev-vdW-DF2": {"on_each_member's_sign": {"agree": 4, "disagree": 0}, "on_each_pair's_order": {"agree": 3, "disagree": 0, "too_close_to_tell": 3}, "mean_difference": -119.0, "mean_absolute_difference_as_percent_of_the_mean_size": 21.2, "mean_absolute_difference_in_changes_between_members_as_percent_of_their_mean_size": 56.2}}}, {"quantity": "the lowest temperature at which one dose of the precursor by itself leaves a C atom a nm² in broken ligands, in K", "methods_and_checks": ["Our own mean-field simulations of thermal ALD on one face of the film, every 25 °C from 50 to 650 °C, with rate constants from plane-wave DFT: rev-vdW-DF2's structures and vibrations, and each functional's single points. Doses are 10 Pa of the precursor for 2 s and 100 Pa of each co-reactant for 10 s. optB88-vdW is close kin to rev-vdW-DF2, and RPBE has no dispersion, which can give a molecule a false barrier to landing. The model has only the film's own surface and buries free carbon only where a quantity says so, so it can miss the decomposition that ends a real window. It assumes that by-products never return, so that an uphill cycle can run, that a dose of Si or B limits itself, and that just one layer of a compound film can react in a cycle, and mixes freely. It also assumes that H and a co-reactant's own species don't crowd the precursor's, though in DFT's layers they do. Many windows rest on that, so a note gives rev-vdW-DF2's value with shared crowding where it differs. Each cycle has its own list of steps, whose choice can change a carbon-bearing precursor's growth hundreds of times, and decide whether there is any. A full layer can jam, since a step's products need their whole size in it, which can give a false lack of growth. Growth can be very sensitive to those sizes: making one residue 7% smaller cut one cycle's a hundredfold, and giving fragments that differ only in H their own sizes, in place of one, moved some onsets by over 200 K, in several functionals alike. Growth counts as the film's where it's near its composition, the precursor doesn't go on depositing with its residues, and no one foreign solid stays favoured, with over one atom a nm² of its foreign elements on the face, through all the doses (in unlimited growth, the precursor's) of the last cycle, or of most of the last ones where they swing. One usually is after some dose, so a real film may be impure. Growth doesn't count as self-limited where a longer dose of the precursor, or of a co-reactant with Al or Zn, was found to raise the deposit steeply, to several layers. All four functionals put every checked deposition from a halide, a carbonyl or RuO4 too far uphill, by about half of its enthalpy's mean size, so a lack of growth, or etching, may be false even where they agree. This model missed our pass mark against published processes (70% of each outcome right, and temperatures within 50 K, better than guessing their median and 75% in order). So did an earlier version, whose cases guided its changes. It ran at its own doses, on flat faces, and is fitted to no case, but wasn't built blind to any. Growth counted, self-limited or not, at any temperature that the paper tried, unless one foreign solid stayed favoured. The figures are rev-vdW-DF2's. Its new cases are too few for a pass. Of 6 processes that grew the metal, it grew it in 3, but all of those are just old cases with one more dose. In 6 that grew an oxide or a nitride, it grew no metal, but nothing else either. For 7 precursors, its temperatures of decomposition were a mean 219 K from the published ones (42% of the absolute temperature; +162 K with its sign), or 120 K (23%; +40 K) if their carbon can become graphite, against 85 K for guessing their median. Many of the published ones are only upper bounds, and one is disputed. On the old cases, which are no test of the changes, it grew the metal in 19 of the 24 that did (RPBE in 4, and rev-vdW-DF2 in 2 if every adsorbate crowds every other), and wrongly in 3 of the 11 that didn't. It was off by 78 K (16%; +58 K) in 18 lowest reported temperatures of growth, against 47 K for guessing, and by 267 K (50%; +255 K) in 8 of decomposition, or 126 K (24%; +37 K) with graphite, against 86 K. Temperatures outside 50 to 650 °C count as those ends, and without graphite 9 of the 15 precursors didn't decompose below 650 °C. Most of the processes that grew the metal burn the ligands of Ru, Rh or Ir, and none confirms the model's growth from a chloride, or of a silicide or an aluminide. The model also missed our pass mark on published processes for Co, Cu, Ni, Pt, W and four nitrides, with no silicide or aluminide among them. They were listed beforehand, but the model was then changed after runs on closely related cycles, and a few weren't calculated. In rev-vdW-DF2 it grew the metal in 13 of 15 that did (7 if every adsorbate crowds every other, and 4 in RPBE), though two of those were only a Cu precursor's own decomposition. The count stayed at 13 until more of nitrogen's steps were added, which made it 14, but that came after these results had been seen, so the gain is no test. It grew the metal in just 2 of 12 more that had been set aside as poorer tests. It grew a conducting nitride in 2 of 10 that did, and only from 450 °C. Of 28 that gave an oxide, another nitride or nothing, it wrongly grew the conductor in 11 (4 with that crowding), and nothing in 14. With O₂ or O₃ as the only co-reactant, all 12 processes of Co, Cu, Ni and W really gave oxides, but it gave the metal in 7. It was off by a mean 122 K (23% of the absolute temperature; +89 K with its sign) in 11 lowest reported temperatures of growth, most of all on the nitrides, against 79 K for guessing their median. In 11 temperatures of decomposition, many only bounds and none on Cu or Ni, it was off by 264 K (51%; +264 K), or 135 K (26%; +84 K) with graphite, against 66 K. Those figures count as 650 °C the 2 that didn't grow below that, and the 7 that didn't decompose (1 with graphite)."], "members": [{"member": "Rh(C2H4)2(acac)", "note": "None up to 923 K in RPBE. Perhaps lower in rev-vdW-DF2, r²SCAN+rVV10 and optB88-vdW. The precursor's carbon has no sink in the model's main runs, so any that stays shuts the face, and limits the growth by assumption. A lack of deposition by the precursor alone, or a window's upper end, is therefore no sign that it's stable. In the other limit, if its carbon can also become graphite with no barrier, which may be too easy, the precursor alone first goes on depositing at 150 °C in rev-vdW-DF2. Only bare C atoms and chains become graphite, so any other fragments can jam the face, and delay that by over 100 K. Near or below the simulated amounts of CHC*, DFT's layers rebuild the face or react, so their saturation is unsure, and a real face may go on reacting.", "rev-vdW-DF2": 323.0, "r²SCAN+rVV10": 323.0, "optB88-vdW": 323.0}, {"member": "Rh(Me-amd)(CO)2", "note": "Perhaps lower in rev-vdW-DF2, r²SCAN+rVV10, optB88-vdW and RPBE. The precursor's carbon has no sink in the model's main runs, so any that stays shuts the face, and limits the growth by assumption. A lack of deposition by the precursor alone, or a window's upper end, is therefore no sign that it's stable. In the other limit, if its carbon can also become graphite with no barrier, which may be too easy, the precursor alone first goes on depositing at 275 °C in rev-vdW-DF2. Only bare C atoms and chains become graphite, so any other fragments can jam the face, and delay that by over 100 K.", "rev-vdW-DF2": 323.0, "r²SCAN+rVV10": 323.0, "optB88-vdW": 323.0, "RPBE": 323.0}, {"member": "Rh(acac)(CO)2", "note": "Perhaps lower in rev-vdW-DF2, r²SCAN+rVV10, optB88-vdW and RPBE. The precursor's carbon has no sink in the model's main runs, so any that stays shuts the face, and limits the growth by assumption. A lack of deposition by the precursor alone, or a window's upper end, is therefore no sign that it's stable. In the other limit, if its carbon can also become graphite with no barrier, which may be too easy, the precursor alone first goes on depositing at 150 °C in rev-vdW-DF2. Only bare C atoms and chains become graphite, so any other fragments can jam the face, and delay that by over 100 K. Near or below the simulated amounts of CHC*, DFT's layers rebuild the face or react, so their saturation is unsure, and a real face may go on reacting.", "rev-vdW-DF2": 323.0, "r²SCAN+rVV10": 323.0, "optB88-vdW": 323.0, "RPBE": 323.0}, {"member": "Rh(acac)(cod)", "note": "None up to 923 K in RPBE. Perhaps lower in rev-vdW-DF2, r²SCAN+rVV10 and optB88-vdW. The precursor's carbon has no sink in the model's main runs, so any that stays shuts the face, and limits the growth by assumption. A lack of deposition by the precursor alone, or a window's upper end, is therefore no sign that it's stable. In the other limit, if its carbon can also become graphite with no barrier, which may be too easy, the precursor alone first goes on depositing at 375 °C in rev-vdW-DF2. Only bare C atoms and chains become graphite, so any other fragments can jam the face, and delay that by over 100 K.", "rev-vdW-DF2": 323.0, "r²SCAN+rVV10": 323.0, "optB88-vdW": 323.0}, {"member": "Rh(acac)3", "note": "None up to 923 K in RPBE. Perhaps lower in rev-vdW-DF2, r²SCAN+rVV10 and optB88-vdW. The precursor's carbon has no sink in the model's main runs, so any that stays shuts the face, and limits the growth by assumption. A lack of deposition by the precursor alone, or a window's upper end, is therefore no sign that it's stable. In the other limit, if its carbon can also become graphite with no barrier, which may be too easy, the precursor alone first goes on depositing at 225 °C in rev-vdW-DF2. Only bare C atoms and chains become graphite, so any other fragments can jam the face, and delay that by over 100 K. Near or below the simulated amounts of CHC*, DFT's layers rebuild the face or react, so their saturation is unsure, and a real face may go on reacting.", "rev-vdW-DF2": 323.0, "r²SCAN+rVV10": 323.0, "optB88-vdW": 323.0}, {"member": "Rh(hfac)(CO)2", "note": "Perhaps lower in rev-vdW-DF2 and optB88-vdW. The precursor's carbon has no sink in the model's main runs, so any that stays shuts the face, and limits the growth by assumption. A lack of deposition by the precursor alone, or a window's upper end, is therefore no sign that it's stable. In the other limit, if its carbon can also become graphite with no barrier, which may be too easy, the precursor alone still stops up to 650 °C in rev-vdW-DF2. Other residues, or fragments that don't reach bare C, can still shut the face, so that is no sign of stability either. Near or below the simulated amounts of CHC*, DFT's layers rebuild the face or react, so their saturation is unsure, and a real face may go on reacting.", "rev-vdW-DF2": 323.0, "r²SCAN+rVV10": 348.0, "optB88-vdW": 323.0, "RPBE": 498.0}, {"member": "[RhCl(CO)2]2", "note": "None up to 923 K in rev-vdW-DF2, r²SCAN+rVV10, optB88-vdW and RPBE. The precursor's carbon has no sink in the model's main runs, so any that stays shuts the face, and limits the growth by assumption. A lack of deposition by the precursor alone, or a window's upper end, is therefore no sign that it's stable. In the other limit, if its carbon can also become graphite with no barrier, which may be too easy, the precursor alone first goes on depositing at 250 °C in rev-vdW-DF2. Only bare C atoms and chains become graphite, so any other fragments can jam the face, and delay that by over 100 K. RhCl3 (which is assumed to be as volatile as RhI3) leaves as fast as its vapour pressure in the model allows at 475 to 650 °C in rev-vdW-DF2; 550 to 650 °C in r²SCAN+rVV10; 525 to 650 °C in optB88-vdW. That rate is an upper bound, and the pressure can be several powers of ten off, so any etching, onset or end of growth there is unsure."}], "agreement": {"margin": 25.0, "all methods but RPBE": {"on_each_member's_sign": {"agree": 6, "disagree": 0}, "on_each_pair's_order": {"agree": 0, "disagree": 0, "too_close_to_tell": 15}}, "all methods": {"on_each_member's_sign": {"agree": 6, "disagree": 0}, "on_each_pair's_order": {"agree": 0, "disagree": 0, "too_close_to_tell": 15}}, "r²SCAN+rVV10 against rev-vdW-DF2": {"on_each_member's_sign": {"agree": 6, "disagree": 0}, "on_each_pair's_order": {"agree": 0, "disagree": 0, "too_close_to_tell": 15}, "mean_difference": 4.17, "mean_absolute_difference_as_percent_of_the_mean_size": 1.3, "mean_absolute_difference_in_changes_between_members_as_percent_of_their_mean_size": null}, "optB88-vdW against rev-vdW-DF2": {"on_each_member's_sign": {"agree": 6, "disagree": 0}, "on_each_pair's_order": {"agree": 0, "disagree": 0, "too_close_to_tell": 15}, "mean_difference": 0.0, "mean_absolute_difference_as_percent_of_the_mean_size": 0.0, "mean_absolute_difference_in_changes_between_members_as_percent_of_their_mean_size": null}, "RPBE against rev-vdW-DF2": {"on_each_member's_sign": {"agree": 3, "disagree": 0}, "on_each_pair's_order": {"agree": 0, "disagree": 0, "too_close_to_tell": 3}, "mean_difference": 58.3, "mean_absolute_difference_as_percent_of_the_mean_size": 18.1, "mean_absolute_difference_in_changes_between_members_as_percent_of_their_mean_size": null}}}, {"quantity": "the lowest temperature at which the precursor by itself goes on depositing if its carbon can also become graphite with no barrier, in K", "methods_and_checks": ["Our own mean-field simulations of thermal ALD on one face of the film, every 25 °C from 50 to 650 °C, with rate constants from plane-wave DFT: rev-vdW-DF2's structures and vibrations, and each functional's single points. Doses are 10 Pa of the precursor for 2 s and 100 Pa of each co-reactant for 10 s. optB88-vdW is close kin to rev-vdW-DF2, and RPBE has no dispersion, which can give a molecule a false barrier to landing. The model has only the film's own surface and buries free carbon only where a quantity says so, so it can miss the decomposition that ends a real window. It assumes that by-products never return, so that an uphill cycle can run, that a dose of Si or B limits itself, and that just one layer of a compound film can react in a cycle, and mixes freely. It also assumes that H and a co-reactant's own species don't crowd the precursor's, though in DFT's layers they do. Many windows rest on that, so a note gives rev-vdW-DF2's value with shared crowding where it differs. Each cycle has its own list of steps, whose choice can change a carbon-bearing precursor's growth hundreds of times, and decide whether there is any. A full layer can jam, since a step's products need their whole size in it, which can give a false lack of growth. Growth can be very sensitive to those sizes: making one residue 7% smaller cut one cycle's a hundredfold, and giving fragments that differ only in H their own sizes, in place of one, moved some onsets by over 200 K, in several functionals alike. Growth counts as the film's where it's near its composition, the precursor doesn't go on depositing with its residues, and no one foreign solid stays favoured, with over one atom a nm² of its foreign elements on the face, through all the doses (in unlimited growth, the precursor's) of the last cycle, or of most of the last ones where they swing. One usually is after some dose, so a real film may be impure. Growth doesn't count as self-limited where a longer dose of the precursor, or of a co-reactant with Al or Zn, was found to raise the deposit steeply, to several layers. All four functionals put every checked deposition from a halide, a carbonyl or RuO4 too far uphill, by about half of its enthalpy's mean size, so a lack of growth, or etching, may be false even where they agree. This model missed our pass mark against published processes (70% of each outcome right, and temperatures within 50 K, better than guessing their median and 75% in order). So did an earlier version, whose cases guided its changes. It ran at its own doses, on flat faces, and is fitted to no case, but wasn't built blind to any. Growth counted, self-limited or not, at any temperature that the paper tried, unless one foreign solid stayed favoured. The figures are rev-vdW-DF2's. Its new cases are too few for a pass. Of 6 processes that grew the metal, it grew it in 3, but all of those are just old cases with one more dose. In 6 that grew an oxide or a nitride, it grew no metal, but nothing else either. For 7 precursors, its temperatures of decomposition were a mean 219 K from the published ones (42% of the absolute temperature; +162 K with its sign), or 120 K (23%; +40 K) if their carbon can become graphite, against 85 K for guessing their median. Many of the published ones are only upper bounds, and one is disputed. On the old cases, which are no test of the changes, it grew the metal in 19 of the 24 that did (RPBE in 4, and rev-vdW-DF2 in 2 if every adsorbate crowds every other), and wrongly in 3 of the 11 that didn't. It was off by 78 K (16%; +58 K) in 18 lowest reported temperatures of growth, against 47 K for guessing, and by 267 K (50%; +255 K) in 8 of decomposition, or 126 K (24%; +37 K) with graphite, against 86 K. Temperatures outside 50 to 650 °C count as those ends, and without graphite 9 of the 15 precursors didn't decompose below 650 °C. Most of the processes that grew the metal burn the ligands of Ru, Rh or Ir, and none confirms the model's growth from a chloride, or of a silicide or an aluminide. The model also missed our pass mark on published processes for Co, Cu, Ni, Pt, W and four nitrides, with no silicide or aluminide among them. They were listed beforehand, but the model was then changed after runs on closely related cycles, and a few weren't calculated. In rev-vdW-DF2 it grew the metal in 13 of 15 that did (7 if every adsorbate crowds every other, and 4 in RPBE), though two of those were only a Cu precursor's own decomposition. The count stayed at 13 until more of nitrogen's steps were added, which made it 14, but that came after these results had been seen, so the gain is no test. It grew the metal in just 2 of 12 more that had been set aside as poorer tests. It grew a conducting nitride in 2 of 10 that did, and only from 450 °C. Of 28 that gave an oxide, another nitride or nothing, it wrongly grew the conductor in 11 (4 with that crowding), and nothing in 14. With O₂ or O₃ as the only co-reactant, all 12 processes of Co, Cu, Ni and W really gave oxides, but it gave the metal in 7. It was off by a mean 122 K (23% of the absolute temperature; +89 K with its sign) in 11 lowest reported temperatures of growth, most of all on the nitrides, against 79 K for guessing their median. In 11 temperatures of decomposition, many only bounds and none on Cu or Ni, it was off by 264 K (51%; +264 K), or 135 K (26%; +84 K) with graphite, against 66 K. Those figures count as 650 °C the 2 that didn't grow below that, and the 7 that didn't decompose (1 with graphite)."], "members": [{"member": "Rh(C2H4)2(acac)", "note": "No temperature can be given in RPBE. The precursor's carbon has no sink in the model's main runs, so any that stays shuts the face, and limits the growth by assumption. A lack of deposition by the precursor alone, or a window's upper end, is therefore no sign that it's stable. In the other limit, if its carbon can also become graphite with no barrier, which may be too easy, the precursor alone first goes on depositing at 150 °C in rev-vdW-DF2. Only bare C atoms and chains become graphite, so any other fragments can jam the face, and delay that by over 100 K. Near or below the simulated amounts of CHC*, DFT's layers rebuild the face or react, so their saturation is unsure, and a real face may go on reacting.", "rev-vdW-DF2": 423.0, "r²SCAN+rVV10": 448.0, "optB88-vdW": 423.0}, {"member": "Rh(Me-amd)(CO)2", "note": "The precursor's carbon has no sink in the model's main runs, so any that stays shuts the face, and limits the growth by assumption. A lack of deposition by the precursor alone, or a window's upper end, is therefore no sign that it's stable. In the other limit, if its carbon can also become graphite with no barrier, which may be too easy, the precursor alone first goes on depositing at 275 °C in rev-vdW-DF2. Only bare C atoms and chains become graphite, so any other fragments can jam the face, and delay that by over 100 K.", "rev-vdW-DF2": 548.0, "r²SCAN+rVV10": 573.0, "optB88-vdW": 548.0, "RPBE": 373.0}, {"member": "Rh(acac)(CO)2", "note": "The precursor's carbon has no sink in the model's main runs, so any that stays shuts the face, and limits the growth by assumption. A lack of deposition by the precursor alone, or a window's upper end, is therefore no sign that it's stable. In the other limit, if its carbon can also become graphite with no barrier, which may be too easy, the precursor alone first goes on depositing at 150 °C in rev-vdW-DF2. Only bare C atoms and chains become graphite, so any other fragments can jam the face, and delay that by over 100 K. Near or below the simulated amounts of CHC*, DFT's layers rebuild the face or react, so their saturation is unsure, and a real face may go on reacting.", "rev-vdW-DF2": 423.0, "r²SCAN+rVV10": 448.0, "optB88-vdW": 423.0, "RPBE": 423.0}, {"member": "Rh(acac)(cod)", "note": "No temperature can be given in RPBE. The precursor's carbon has no sink in the model's main runs, so any that stays shuts the face, and limits the growth by assumption. A lack of deposition by the precursor alone, or a window's upper end, is therefore no sign that it's stable. In the other limit, if its carbon can also become graphite with no barrier, which may be too easy, the precursor alone first goes on depositing at 375 °C in rev-vdW-DF2. Only bare C atoms and chains become graphite, so any other fragments can jam the face, and delay that by over 100 K.", "rev-vdW-DF2": 648.0, "r²SCAN+rVV10": 673.0, "optB88-vdW": 723.0}, {"member": "Rh(acac)3", "note": "No temperature can be given in RPBE. The precursor's carbon has no sink in the model's main runs, so any that stays shuts the face, and limits the growth by assumption. A lack of deposition by the precursor alone, or a window's upper end, is therefore no sign that it's stable. In the other limit, if its carbon can also become graphite with no barrier, which may be too easy, the precursor alone first goes on depositing at 225 °C in rev-vdW-DF2. Only bare C atoms and chains become graphite, so any other fragments can jam the face, and delay that by over 100 K. Near or below the simulated amounts of CHC*, DFT's layers rebuild the face or react, so their saturation is unsure, and a real face may go on reacting.", "rev-vdW-DF2": 498.0, "r²SCAN+rVV10": 498.0, "optB88-vdW": 473.0}, {"member": "Rh(hfac)(CO)2", "note": "No temperature can be given in rev-vdW-DF2, r²SCAN+rVV10, optB88-vdW and RPBE. The precursor's carbon has no sink in the model's main runs, so any that stays shuts the face, and limits the growth by assumption. A lack of deposition by the precursor alone, or a window's upper end, is therefore no sign that it's stable. In the other limit, if its carbon can also become graphite with no barrier, which may be too easy, the precursor alone still stops up to 650 °C in rev-vdW-DF2. Other residues, or fragments that don't reach bare C, can still shut the face, so that is no sign of stability either. Near or below the simulated amounts of CHC*, DFT's layers rebuild the face or react, so their saturation is unsure, and a real face may go on reacting."}, {"member": "[RhCl(CO)2]2", "note": "The precursor's carbon has no sink in the model's main runs, so any that stays shuts the face, and limits the growth by assumption. A lack of deposition by the precursor alone, or a window's upper end, is therefore no sign that it's stable. In the other limit, if its carbon can also become graphite with no barrier, which may be too easy, the precursor alone first goes on depositing at 250 °C in rev-vdW-DF2. Only bare C atoms and chains become graphite, so any other fragments can jam the face, and delay that by over 100 K. RhCl3 (which is assumed to be as volatile as RhI3) leaves as fast as its vapour pressure in the model allows at 475 to 650 °C in rev-vdW-DF2; 550 to 650 °C in r²SCAN+rVV10; 525 to 650 °C in optB88-vdW. That rate is an upper bound, and the pressure can be several powers of ten off, so any etching, onset or end of growth there is unsure.", "rev-vdW-DF2": 523.0, "r²SCAN+rVV10": 573.0, "optB88-vdW": 523.0, "RPBE": 423.0}], "agreement": {"margin": 25.0, "all methods but RPBE": {"on_each_member's_sign": {"agree": 6, "disagree": 0}, "on_each_pair's_order": {"agree": 12, "disagree": 0, "too_close_to_tell": 3}}, "all methods": {"on_each_member's_sign": {"agree": 6, "disagree": 0}, "on_each_pair's_order": {"agree": 10, "disagree": 1, "too_close_to_tell": 4}}, "r²SCAN+rVV10 against rev-vdW-DF2": {"on_each_member's_sign": {"agree": 6, "disagree": 0}, "on_each_pair's_order": {"agree": 12, "disagree": 0, "too_close_to_tell": 3}, "mean_difference": 25.0, "mean_absolute_difference_as_percent_of_the_mean_size": 4.9, "mean_absolute_difference_in_changes_between_members_as_percent_of_their_mean_size": 16.4}, "optB88-vdW against rev-vdW-DF2": {"on_each_member's_sign": {"agree": 6, "disagree": 0}, "on_each_pair's_order": {"agree": 12, "disagree": 0, "too_close_to_tell": 3}, "mean_difference": 8.33, "mean_absolute_difference_as_percent_of_the_mean_size": 3.3, "mean_absolute_difference_in_changes_between_members_as_percent_of_their_mean_size": 32.8}, "RPBE against rev-vdW-DF2": {"on_each_member's_sign": {"agree": 3, "disagree": 0}, "on_each_pair's_order": {"agree": 0, "disagree": 1, "too_close_to_tell": 2}, "mean_difference": -91.7, "mean_absolute_difference_as_percent_of_the_mean_size": 18.4, "mean_absolute_difference_in_changes_between_members_as_percent_of_their_mean_size": 140.0}}}, {"quantity": "the width of the film's window of self-limited growth up to 400 °C, in K (25 for each temperature in it)", "methods_and_checks": ["Our own mean-field simulations of thermal ALD on one face of the film, every 25 °C from 50 to 650 °C, with rate constants from plane-wave DFT: rev-vdW-DF2's structures and vibrations, and each functional's single points. Doses are 10 Pa of the precursor for 2 s and 100 Pa of each co-reactant for 10 s. optB88-vdW is close kin to rev-vdW-DF2, and RPBE has no dispersion, which can give a molecule a false barrier to landing. The model has only the film's own surface and buries free carbon only where a quantity says so, so it can miss the decomposition that ends a real window. It assumes that by-products never return, so that an uphill cycle can run, that a dose of Si or B limits itself, and that just one layer of a compound film can react in a cycle, and mixes freely. It also assumes that H and a co-reactant's own species don't crowd the precursor's, though in DFT's layers they do. Many windows rest on that, so a note gives rev-vdW-DF2's value with shared crowding where it differs. Each cycle has its own list of steps, whose choice can change a carbon-bearing precursor's growth hundreds of times, and decide whether there is any. A full layer can jam, since a step's products need their whole size in it, which can give a false lack of growth. Growth can be very sensitive to those sizes: making one residue 7% smaller cut one cycle's a hundredfold, and giving fragments that differ only in H their own sizes, in place of one, moved some onsets by over 200 K, in several functionals alike. Growth counts as the film's where it's near its composition, the precursor doesn't go on depositing with its residues, and no one foreign solid stays favoured, with over one atom a nm² of its foreign elements on the face, through all the doses (in unlimited growth, the precursor's) of the last cycle, or of most of the last ones where they swing. One usually is after some dose, so a real film may be impure. Growth doesn't count as self-limited where a longer dose of the precursor, or of a co-reactant with Al or Zn, was found to raise the deposit steeply, to several layers. All four functionals put every checked deposition from a halide, a carbonyl or RuO4 too far uphill, by about half of its enthalpy's mean size, so a lack of growth, or etching, may be false even where they agree. This model missed our pass mark against published processes (70% of each outcome right, and temperatures within 50 K, better than guessing their median and 75% in order). So did an earlier version, whose cases guided its changes. It ran at its own doses, on flat faces, and is fitted to no case, but wasn't built blind to any. Growth counted, self-limited or not, at any temperature that the paper tried, unless one foreign solid stayed favoured. The figures are rev-vdW-DF2's. Its new cases are too few for a pass. Of 6 processes that grew the metal, it grew it in 3, but all of those are just old cases with one more dose. In 6 that grew an oxide or a nitride, it grew no metal, but nothing else either. For 7 precursors, its temperatures of decomposition were a mean 219 K from the published ones (42% of the absolute temperature; +162 K with its sign), or 120 K (23%; +40 K) if their carbon can become graphite, against 85 K for guessing their median. Many of the published ones are only upper bounds, and one is disputed. On the old cases, which are no test of the changes, it grew the metal in 19 of the 24 that did (RPBE in 4, and rev-vdW-DF2 in 2 if every adsorbate crowds every other), and wrongly in 3 of the 11 that didn't. It was off by 78 K (16%; +58 K) in 18 lowest reported temperatures of growth, against 47 K for guessing, and by 267 K (50%; +255 K) in 8 of decomposition, or 126 K (24%; +37 K) with graphite, against 86 K. Temperatures outside 50 to 650 °C count as those ends, and without graphite 9 of the 15 precursors didn't decompose below 650 °C. Most of the processes that grew the metal burn the ligands of Ru, Rh or Ir, and none confirms the model's growth from a chloride, or of a silicide or an aluminide. The model also missed our pass mark on published processes for Co, Cu, Ni, Pt, W and four nitrides, with no silicide or aluminide among them. They were listed beforehand, but the model was then changed after runs on closely related cycles, and a few weren't calculated. In rev-vdW-DF2 it grew the metal in 13 of 15 that did (7 if every adsorbate crowds every other, and 4 in RPBE), though two of those were only a Cu precursor's own decomposition. The count stayed at 13 until more of nitrogen's steps were added, which made it 14, but that came after these results had been seen, so the gain is no test. It grew the metal in just 2 of 12 more that had been set aside as poorer tests. It grew a conducting nitride in 2 of 10 that did, and only from 450 °C. Of 28 that gave an oxide, another nitride or nothing, it wrongly grew the conductor in 11 (4 with that crowding), and nothing in 14. With O₂ or O₃ as the only co-reactant, all 12 processes of Co, Cu, Ni and W really gave oxides, but it gave the metal in 7. It was off by a mean 122 K (23% of the absolute temperature; +89 K with its sign) in 11 lowest reported temperatures of growth, most of all on the nitrides, against 79 K for guessing their median. In 11 temperatures of decomposition, many only bounds and none on Cu or Ni, it was off by 264 K (51%; +264 K), or 135 K (26%; +84 K) with graphite, against 66 K. Those figures count as 650 °C the 2 that didn't grow below that, and the 7 that didn't decompose (1 with graphite)."], "members": [{"member": "Rh(C2H4)2(acac)", "note": "The precursor's carbon has no sink in the model's main runs, so any that stays shuts the face, and limits the growth by assumption. A lack of deposition by the precursor alone, or a window's upper end, is therefore no sign that it's stable. In the other limit, if its carbon can also become graphite with no barrier, which may be too easy, the precursor alone first goes on depositing at 150 °C in rev-vdW-DF2. Only bare C atoms and chains become graphite, so any other fragments can jam the face, and delay that by over 100 K. Zn leaves as fast as its vapour pressure in the model allows at 200 to 650 °C in r²SCAN+rVV10. That rate is an upper bound, and the pressure can be several powers of ten off, so any etching, onset or end of growth there is unsure. Near or below the simulated amounts of CHC*, DFT's layers rebuild the face or react, so their saturation is unsure, and a real face may go on reacting.", "rev-vdW-DF2": 0.0, "r²SCAN+rVV10": 0.0, "optB88-vdW": 0.0, "RPBE": 0.0}, {"member": "Rh(Me-amd)(CO)2", "note": "The precursor's carbon has no sink in the model's main runs, so any that stays shuts the face, and limits the growth by assumption. A lack of deposition by the precursor alone, or a window's upper end, is therefore no sign that it's stable. In the other limit, if its carbon can also become graphite with no barrier, which may be too easy, the precursor alone first goes on depositing at 275 °C in rev-vdW-DF2. Only bare C atoms and chains become graphite, so any other fragments can jam the face, and delay that by over 100 K. Zn leaves as fast as its vapour pressure in the model allows at 50 °C in rev-vdW-DF2; 200 to 650 °C in r²SCAN+rVV10. That rate is an upper bound, and the pressure can be several powers of ten off, so any etching, onset or end of growth there is unsure.", "rev-vdW-DF2": 0.0, "r²SCAN+rVV10": 0.0, "optB88-vdW": 0.0, "RPBE": 0.0}, {"member": "Rh(acac)(CO)2", "note": "The precursor's carbon has no sink in the model's main runs, so any that stays shuts the face, and limits the growth by assumption. A lack of deposition by the precursor alone, or a window's upper end, is therefore no sign that it's stable. In the other limit, if its carbon can also become graphite with no barrier, which may be too easy, the precursor alone first goes on depositing at 150 °C in rev-vdW-DF2. Only bare C atoms and chains become graphite, so any other fragments can jam the face, and delay that by over 100 K. Zn leaves as fast as its vapour pressure in the model allows at 50 °C in rev-vdW-DF2; 200 to 650 °C in r²SCAN+rVV10. That rate is an upper bound, and the pressure can be several powers of ten off, so any etching, onset or end of growth there is unsure. Near or below the simulated amounts of CHC*, DFT's layers rebuild the face or react, so their saturation is unsure, and a real face may go on reacting.", "rev-vdW-DF2": 0.0, "r²SCAN+rVV10": 0.0, "optB88-vdW": 0.0, "RPBE": 0.0}, {"member": "Rh(acac)(cod)", "note": "The precursor's carbon has no sink in the model's main runs, so any that stays shuts the face, and limits the growth by assumption. A lack of deposition by the precursor alone, or a window's upper end, is therefore no sign that it's stable. In the other limit, if its carbon can also become graphite with no barrier, which may be too easy, the precursor alone first goes on depositing at 375 °C in rev-vdW-DF2. Only bare C atoms and chains become graphite, so any other fragments can jam the face, and delay that by over 100 K. Zn leaves as fast as its vapour pressure in the model allows at 200 to 325 °C in r²SCAN+rVV10. That rate is an upper bound, and the pressure can be several powers of ten off, so any etching, onset or end of growth there is unsure.", "rev-vdW-DF2": 0.0, "r²SCAN+rVV10": 0.0, "optB88-vdW": 0.0, "RPBE": 0.0}, {"member": "Rh(acac)3", "note": "The precursor's carbon has no sink in the model's main runs, so any that stays shuts the face, and limits the growth by assumption. A lack of deposition by the precursor alone, or a window's upper end, is therefore no sign that it's stable. In the other limit, if its carbon can also become graphite with no barrier, which may be too easy, the precursor alone first goes on depositing at 225 °C in rev-vdW-DF2. Only bare C atoms and chains become graphite, so any other fragments can jam the face, and delay that by over 100 K. Zn leaves as fast as its vapour pressure in the model allows at 200 to 650 °C in r²SCAN+rVV10. That rate is an upper bound, and the pressure can be several powers of ten off, so any etching, onset or end of growth there is unsure. Near or below the simulated amounts of CHC*, DFT's layers rebuild the face or react, so their saturation is unsure, and a real face may go on reacting.", "rev-vdW-DF2": 0.0, "r²SCAN+rVV10": 0.0, "optB88-vdW": 0.0, "RPBE": 0.0}, {"member": "Rh(hfac)(CO)2", "note": "The precursor's carbon has no sink in the model's main runs, so any that stays shuts the face, and limits the growth by assumption. A lack of deposition by the precursor alone, or a window's upper end, is therefore no sign that it's stable. In the other limit, if its carbon can also become graphite with no barrier, which may be too easy, the precursor alone still stops up to 650 °C in rev-vdW-DF2. Other residues, or fragments that don't reach bare C, can still shut the face, so that is no sign of stability either. Zn leaves as fast as its vapour pressure in the model allows at 50 °C in rev-vdW-DF2; 200 to 650 °C in r²SCAN+rVV10. That rate is an upper bound, and the pressure can be several powers of ten off, so any etching, onset or end of growth there is unsure. Near or below the simulated amounts of CHC*, DFT's layers rebuild the face or react, so their saturation is unsure, and a real face may go on reacting.", "rev-vdW-DF2": 0.0, "r²SCAN+rVV10": 0.0, "optB88-vdW": 0.0, "RPBE": 0.0}, {"member": "RhCl3", "note": "With shared crowding, 0 K. At 225 °C rev-vdW-DF2 favours solid C after Zn(C2H5)2, by 1.15 eV an atom. The model keeps such atoms on top, for another dose to remove, so a real film may be less pure, or that solid. Zn or ZnCl2 leaves as fast as its vapour pressure in the model allows at 125 to 650 °C in r²SCAN+rVV10. That rate is an upper bound, and the pressure can be several powers of ten off, so any etching, onset or end of growth there is unsure. In rev-vdW-DF2, if it is as volatile as RhI3, RhCl3's dose is over 10,000 times its vapour pressure at 50 to 575 °C, so it would probably just condense there. The model doesn't let it, so any growth there may be false. At 75 °C in rev-vdW-DF2; 100 °C in r²SCAN+rVV10 the cycles don't settle, but swing, and their mean is given. Such swings need the model's uniform layer, and may not be real. Near or below the simulated amounts of CHC*, DFT's layers rebuild the face or react, so their saturation is unsure, and a real face may go on reacting.", "rev-vdW-DF2": 50.0, "r²SCAN+rVV10": 0.0, "optB88-vdW": 25.0, "RPBE": 0.0}, {"member": "RhF6", "note": "RhF4 or RhF5 or Zn or ZnF2 leaves as fast as its vapour pressure in the model allows at 75 to 125 and 275 to 350 °C in rev-vdW-DF2; 150, 200 and 425 to 650 °C in r²SCAN+rVV10; 125 to 175 and 300 to 375 °C in optB88-vdW. That rate is an upper bound, and the pressure can be several powers of ten off, so any etching, onset or end of growth there is unsure. At 275 to 300 °C in rev-vdW-DF2; 100 °C in r²SCAN+rVV10; 300 to 325 °C in optB88-vdW the cycles don't settle, but swing, and their mean is given. Such swings need the model's uniform layer, and may not be real. Up to 400 °C the film is etched as RhF4 in only some functionals (350 to 400 °C in RPBE), so that may be their error.", "rev-vdW-DF2": 0.0, "r²SCAN+rVV10": 0.0, "optB88-vdW": 0.0, "RPBE": 0.0}, {"member": "[RhCl(CO)2]2", "note": "The precursor's carbon has no sink in the model's main runs, so any that stays shuts the face, and limits the growth by assumption. A lack of deposition by the precursor alone, or a window's upper end, is therefore no sign that it's stable. In the other limit, if its carbon can also become graphite with no barrier, which may be too easy, the precursor alone first goes on depositing at 250 °C in rev-vdW-DF2. Only bare C atoms and chains become graphite, so any other fragments can jam the face, and delay that by over 100 K. RhCl3 (which is assumed to be as volatile as RhI3) or Zn leaves as fast as its vapour pressure in the model allows at 50 and 475 to 650 °C in rev-vdW-DF2; 200 to 650 °C in r²SCAN+rVV10; 525 to 650 °C in optB88-vdW. That rate is an upper bound, and the pressure can be several powers of ten off, so any etching, onset or end of growth there is unsure. At 225 to 250 °C in rev-vdW-DF2; 225 to 275 °C in optB88-vdW growth counts as unlimited only because it's over 30 atoms a nm². It may be saturated, since one layer of Zn can reduce about 45 of a monohalide. Growth counts as self-limited at 200 °C in RPBE, though it's unlimited at a lower temperature. Only thresholds tell the two apart, so it may still rise in step with the dose. Near or below the simulated amounts of CHC*, DFT's layers rebuild the face or react, so their saturation is unsure, and a real face may go on reacting.", "rev-vdW-DF2": 0.0, "r²SCAN+rVV10": 0.0, "optB88-vdW": 0.0, "RPBE": 0.0}, {"member": "[RhCl(PF3)2]2", "note": "RhCl3 (which is assumed to be as volatile as RhI3) or Zn leaves as fast as its vapour pressure in the model allows at 200 to 650 °C in r²SCAN+rVV10; 525 °C in optB88-vdW. That rate is an upper bound, and the pressure can be several powers of ten off, so any etching, onset or end of growth there is unsure. At 275 to 325 °C in rev-vdW-DF2; 250 to 300 °C in optB88-vdW growth counts as unlimited only because it's over 30 atoms a nm². It may be saturated, since one layer of Zn can reduce about 45 of a monohalide. Growth counts as self-limited at 350 to 375 °C in rev-vdW-DF2; 325 to 375 °C in optB88-vdW, though it's unlimited at a lower temperature. Only thresholds tell the two apart, so it may still rise in step with the dose. Near or below the simulated amounts of CHC*, DFT's layers rebuild the face or react, so their saturation is unsure, and a real face may go on reacting.", "rev-vdW-DF2": 0.0, "r²SCAN+rVV10": 0.0, "optB88-vdW": 0.0, "RPBE": 0.0}], "agreement": {"margin": 25.0, "all methods but RPBE": {"on_each_member's_sign": {"agree": 0, "disagree": 0, "too_close_to_tell": 10}, "on_each_pair's_order": {"agree": 0, "disagree": 0, "too_close_to_tell": 45}}, "all methods": {"on_each_member's_sign": {"agree": 0, "disagree": 0, "too_close_to_tell": 10}, "on_each_pair's_order": {"agree": 0, "disagree": 0, "too_close_to_tell": 45}}, "r²SCAN+rVV10 against rev-vdW-DF2": {"on_each_member's_sign": {"agree": 0, "disagree": 0, "too_close_to_tell": 10}, "on_each_pair's_order": {"agree": 0, "disagree": 0, "too_close_to_tell": 45}, "mean_difference": -5.0, "mean_absolute_difference_as_percent_of_the_mean_size": null, "mean_absolute_difference_in_changes_between_members_as_percent_of_their_mean_size": null}, "optB88-vdW against rev-vdW-DF2": {"on_each_member's_sign": {"agree": 0, "disagree": 0, "too_close_to_tell": 10}, "on_each_pair's_order": {"agree": 0, "disagree": 0, "too_close_to_tell": 45}, "mean_difference": -2.5, "mean_absolute_difference_as_percent_of_the_mean_size": null, "mean_absolute_difference_in_changes_between_members_as_percent_of_their_mean_size": null}, "RPBE against rev-vdW-DF2": {"on_each_member's_sign": {"agree": 0, "disagree": 0, "too_close_to_tell": 10}, "on_each_pair's_order": {"agree": 0, "disagree": 0, "too_close_to_tell": 45}, "mean_difference": -5.0, "mean_absolute_difference_as_percent_of_the_mean_size": null, "mean_absolute_difference_in_changes_between_members_as_percent_of_their_mean_size": null}}}]}